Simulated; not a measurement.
{"material": "P4₂/n Nb₃Si(100) on Pm-3m K₃AuO(100)", "family": "metals on semiconductors and insulators", "design": {"substrate": "K3AuO", "film": "Nb3Si", "fit": 1}, "method": "One abrupt interface between two stoichiometric slabs in vacuum, at 0 K, with the film strained to the substrate. Indices are on the axes of each space group's standard setting. Each crystal was relaxed beforehand in r²SCAN+rVV10 in VASP. The learned potential PET-MAD ranked its faces and endings, and with D3 chose the arrangement, and but for magnetic metals and some other magnets set the film's thinning and inner displacements and each slab's far face, which DFT holds as they are. r²SCAN+rVV10 in our DFT code (PAW, 480 eV, dipole correction) relaxed up to 6 Å on each side of the interface, and the same atoms of each slab alone, for up to three pairs of endings. The values are those of the pair with the highest work of separation less the cost of its two cuts, which is the potential's less what the bare slabs gain in DFT. A further search with PET-MAD and D3 then tried K₃AuO(100) with further neutral cuts. Its best pair of endings was relaxed in the same way, with its next if that was within 0.5 J/m², unless the potential put them over 1.5 J/m² behind the first search's best. They're ranked against single points of the first search's leading pair on that build, whose relaxed bare film they use where they share it. In that ranking the cuts' costs are from the bare slabs' DFT energies. Any lead of under 0.4 J/m² then counts as a tie, as does one against a further pair that rests on the cost of a slab whose two faces are unlike. Band edges are those of the unstrained bulk crystals in HSE06, plus any spin–orbit shift, lined up by the atoms' potentials in each slab's middle, and followed to the interface along any field there. The spin–orbit shifts of K₃AuO are from r²SCAN in VASP.", "check_against_measurements": {"summary": "The barriers were compared with published measurements on 249 pairs, whatever face was measured and with a pair's two barriers related by its measured gap, and were 0.45 eV off for electrons and 0.53 for holes (root mean square), with the largest misses on wide gaps. Their differences between two substrates under one metal beat predicting none, though for electrons only narrowly without the gaps of over 5 eV, but those between two metals on one substrate didn't: they were 0.44 eV off against 0.38, though 70% of those measured at 0.2 eV or more had the right sign. The works were compared with those of 62 pairs, mostly from liquid drops on ceramics or glass and then raised by 28% (the median by which the solid metals' calculated surface energies exceed their liquids' measured surface tensions), and were 0.76 J/m² too high on average, most of all on nitrides, SiC and diamond, and their differences were worse than predicting none (1.04 against 0.54 J/m²). The dipole is unchecked. Where two metals' barriers were calculated to differ by 0.65 eV or more, the measured difference was typically a third of that, so a ranking of metals is the calculation's, and may not hold in real contacts. The 25 electron barriers that were calculated at 0.6 eV or less, with 1.5 eV or more for holes, were 0.5 eV too low on average. About a fifth of the library was added after this comparison: most of its magnets, ordered alloys and semimetals, every crystal of over 24 atoms, and those with Pr, Nd or a noble gas. Eleven electron barriers with those metals, seven of them Cr's, were then 0.77 eV off, or 0.43 without Cr on BN, which was 2.2 eV too low. Three more were stopped unfinished.", "properties": {"electron barrier": {"bar": "missed, with an error in a change of substrate of 0.63 eV, against a bar of 0.40 and 1.31 for predicting no change", "least_change_taken_as_resolved": "0.65 eV"}, "hole barrier": {"bar": "missed, with an error in a change of substrate of 0.80 eV, against a bar of 0.40 and 1.71 for predicting no change", "least_change_taken_as_resolved": "0.8 eV"}}, "failed": {"a barrier's change between two metals on one substrate": "an error of 0.44 eV, against a bar of 0.40 and 0.38 for predicting no change", "work of separation": "an error in a change of 1.04 J/m², against a bar of 0.45 and 0.54 for predicting no change"}}, "known_limit": "Against measurements of liquid metals on crystals with a gap, this method's works of separation did worse than predicting no change. They are those of ideal, clean faces, and can be many times the measured ones, above all on diamond, SiC and nitrides.", "warnings": ["Only those faces of Nb₃Si that have small cells were tried, so it may have one of lower energy.", "Nothing tests how far the two crystals would react in time, or whether this interface could be grown. Other faces, endings or oxygen contents can give very different values."], "caution": "Some of these results are doubtful; see the notes after them.", "substrate": {"formula": "K3AuO", "space_group": "Pm-3m", "lattice_lengths_A": [5.185, 5.185, 5.185], "face": "(100)", "cells_in_the_ending": 2, "outer_planes_before_relaxing": "K₄O₂, K₂Au₂ at 2.6 Å", "on_the_relaxed_bare_face": "each element's outermost atom lies at a depth of 0.0 Å for K, 0.1 Å for O and 2.6 Å for Au", "hse06_gap_eV": 1.41, "r2scan_rvv10_gap_without_spin_orbit_coupling_eV": 0.65, "spin_orbit_coupling_included": true, "bare_ionisation_energy_eV": 3.29, "bare_electron_affinity_eV": 1.88}, "film": {"formula": "Nb3Si", "space_group": "P4_2/n", "lattice_lengths_A": [10.206, 10.206, 5.192], "face": "(100)", "cells_in_the_ending": 1, "outer_planes_before_relaxing": "Nb₂, NbSi at 0.8 Å, NbSi at 1.2 Å, Nb₂ at 1.9 Å", "on_the_relaxed_bare_face": "each element's outermost atom lies at a depth of 0.0 Å for Nb and 0.3 Å for Si", "note": "The lattice lengths are the unstrained crystal's, and the bare levels the strained film's.", "bare_work_function_eV": 3.61}, "fit": "1 cell of Nb₃Si(100) on 2 of K₃AuO(100), with [001] along [001], in 53.8 Å² and 98 atoms; the film is strained by +1.6% and −0.1% in the plane and −0.8% along its normal", "values": {"electron_barrier_eV": -0.01, "hole_barrier_eV": 1.42, "work_of_separation_J_per_m2": 2.36, "shortest_distance_across_A": 1.91, "interface_dipole_eV": 1.74}, "standard_errors": {"work_of_separation_J_per_m2": 0.07, "electron_barrier_eV": 0.2, "hole_barrier_eV": 0.2, "interface_dipole_eV": 0.25, "shortest_distance_across_A": 0.01}, "definitions": {"electron_barrier_eV": "The substrate's conduction edge less the Fermi level.", "hole_barrier_eV": "The Fermi level less the substrate's valence edge.", "work_of_separation_J_per_m2": "The energy to part the interface into two relaxed slabs, with the film still strained.", "shortest_distance_across_A": "The shortest distance between an atom of the substrate and one of the film.", "interface_dipole_eV": "How far joining raises the film's levels against the substrate's, from where a common vacuum level puts them.", "standard_errors": "Rough allowances for tied endings, a field in a slab, charge in r²SCAN's bands or a semimetal's gap on the k-mesh. They aren't statistical, and leave out the method's own error."}, "search": ["the learned potential PET-MAD, with D3's dispersion, relaxed 48 placings of 3 pairs of endings in its first search and 48 more in its further one, and has a work of separation of 2.57 J/m² for the reported placing", "K₃AuO ends, before relaxing and in 2 cells of its face, in K₄O₂, K₂Au₂ at 2.6 Å", "Nb₃Si ends, before relaxing and in one cell of its face, in Nb₂, NbSi at 0.8 Å, NbSi at 1.2 Å, Nb₂ at 1.9 Å"], "other_endings": ["in the same DFT with Nb₃Si ending in Nb, Nb₂Si at 0.6 Å, Nb₂Si at 1.5 Å, Nb at 2.1 Å, which ranks 0.13 J/m² behind: electron barrier −0.02 eV, hole barrier 1.42 eV, dipole +2.05 eV and work of separation 2.21 J/m², with a bare work function of 3.92 eV for Nb₃Si and Nb–O nearest across (its joined cell's furthest atom, of O, moved 0.97 Å; less sure, for charge in r²SCAN's own bands and a negative barrier)", "in the same functional, on the earlier build, with K₃AuO ending in KAu, K₄O₂ at 2.6 Å and Nb₃Si ending in Nb, Nb₂Si at 0.6 Å, Nb₂Si at 1.5 Å, Nb at 2.1 Å, which ranks 0.58 J/m² behind: electron barrier −0.04 eV, hole barrier 1.44 eV, dipole +2.07 eV and work of separation 1.86 J/m², with a bare ionisation energy of 3.29 eV for K₃AuO, a bare work function of 3.92 eV for Nb₃Si and Nb–O nearest across (its joined cell's furthest atom, of O, moved 1.46 Å; less sure, for charge in r²SCAN's own bands, a negative barrier and a rearranged joined cell)", "in the same functional, on the earlier build, with K₃AuO ending in KAu, K₄O₂ at 2.6 Å, which ranks 0.69 J/m² behind: electron barrier −0.01 eV, hole barrier 1.42 eV, dipole +1.75 eV and work of separation 1.76 J/m², with a bare ionisation energy of 3.29 eV for K₃AuO and Nb–O nearest across (its joined cell's furthest atom, of O, moved 1.25 Å; less sure, for charge in r²SCAN's own bands, a negative barrier and a rearranged joined cell)", "in the same functional, on the earlier build, with K₃AuO ending in KAu, K₄O₂ at 2.6 Å and Nb₃Si ending in NbSi, Nb at 0.6 Å, Nb₂ at 1.2 Å, NbSi at 1.9 Å (the cut goes through a plane of Nb₂Si, and leaves it partly filled, with NbSi), which ranks 0.81 J/m² behind: electron barrier −0.02 eV, hole barrier 1.43 eV, dipole +2.45 eV and work of separation 1.74 J/m², with a bare ionisation energy of 3.29 eV for K₃AuO, a bare work function of 4.31 eV for Nb₃Si and Nb–O nearest across (its joined cell's furthest atom, of O, moved 1.51 Å; less sure, for charge in r²SCAN's own bands, a negative barrier and a rearranged joined cell)", "in the potential alone with Nb₃Si ending in NbSi, Nb at 0.6 Å, Nb₂ at 1.2 Å, NbSi at 1.9 Å (the cut goes through a plane of Nb₂Si, and leaves it partly filled, with NbSi), from a further search, which ranks 0.40 J/m² behind there; it didn't go on to DFT"], "bonding": "shortest distance across 1.91 Å (Nb–O, the film's atom first); contacts within 1.17 times their covalent radii and 0.7 Å of both atoms' shortest: Nb–O 5.6 per nm² at 1.91–2.07 Å, Si–K 3.7 per nm² at 3.21–3.34 Å, Nb–K 11.2 per nm² at 3.40–4.13 Å", "structure": {"cell_A": [[0.0, 5.185, 0.0], [-10.371, 0.0, 0.0], [0.0, 0.0, 53.76]], "symbols": "K Au K Au K K O K K O K Au K Au K K O K K O K Au K Au K K O K K O K Au K Au K K O K K O K Au K Au K K O K K O Nb Nb Si Nb Nb Si Nb Nb Nb Nb Si Nb Nb Si Nb Nb Nb Nb Si Nb Nb Si Nb Nb Nb Nb Si Nb Nb Si Nb Nb Nb Nb Si Nb Nb Si Nb Nb Nb Nb Si Nb Nb Si Nb Nb", "substrate_atoms": 50, "positions_from_the_learned_potential_A": [[-2.59, 2.59, 7.02], [-0.01, 0.0, 7.27], [-7.77, 2.6, 7.02], [-5.2, 0.0, 7.27], [-0.0, 2.59, 9.61], [-2.59, 5.18, 9.61], [-2.59, 2.59, 9.52], [-5.18, 2.59, 9.62], [-7.77, 0.0, 9.61], [-7.78, 2.59, 9.52], [-2.59, 2.59, 12.17], [0.0, 0.0, 12.17], [-7.78, 2.59, 12.17], [-5.19, 0.0, 12.17], [0.0, 2.59, 14.76], [-2.59, 0.0, 14.76], [-2.59, 2.59, 14.76], [-5.19, 2.59, 14.76], [-7.78, 0.0, 14.76], [-7.78, 2.59, 14.76], [-2.59, 2.59, 17.35], [0.0, 0.0, 17.35], [-7.78, 2.59, 17.35], [-5.19, 0.0, 17.35], [0.0, 2.59, 19.94], [-2.59, 0.0, 19.94], [-2.59, 2.59, 19.94], [-5.19, 2.59, 19.94], [-7.78, 0.0, 19.94], [-7.78, 2.59, 19.94], [-2.59, 2.59, 22.54], [0.0, 0.0, 22.54], [-7.78, 2.59, 22.54], [-5.19, 0.0, 22.54], [0.0, 2.59, 25.13], [-2.59, 0.0, 25.13], [-2.59, 2.59, 25.13], [-5.19, 2.59, 25.13], [-7.78, 0.0, 25.13], [-7.78, 2.59, 25.13], [-2.8, 2.47, 27.62], [-10.25, 0.07, 27.82], [-7.69, 2.65, 27.55], [-5.31, 5.09, 28.03], [-10.37, 2.69, 29.89], [-2.41, 5.0, 30.05], [-2.58, 2.39, 30.5], [-5.23, 2.3, 30.37], [-8.15, 0.43, 30.86], [-8.49, 3.22, 31.81], [-3.42, 0.84, 46.74], [-0.76, 4.68, 46.01], [-3.29, 3.44, 46.52], [-6.26, 2.1, 46.04], [-5.41, 4.71, 45.47], [-8.87, 3.23, 45.68], [-1.3, 2.07, 45.29], [-8.71, 0.67, 44.94], [-4.32, 2.13, 44.29], [-2.56, 4.7, 44.19], [-6.52, 0.87, 43.62], [-7.15, 3.43, 43.6], [-10.11, 3.33, 43.29], [-0.39, 0.73, 43.24], [-4.49, 4.75, 42.52], [-2.52, 2.12, 42.39], [-8.51, 0.6, 41.96], [-5.66, 2.07, 41.46], [-8.34, 3.15, 41.31], [-1.48, 4.65, 41.23], [-0.22, 1.92, 40.5], [-3.73, 3.42, 40.41], [-6.41, 4.51, 40.27], [-3.59, 0.79, 39.81], [-9.52, 4.42, 39.31], [-7.63, 1.83, 39.18], [-1.31, 0.56, 38.6], [-1.94, 3.19, 38.51], [-4.96, 3.17, 38.16], [-5.58, 0.55, 38.07], [-9.62, 1.83, 37.49], [-7.76, 4.43, 37.36], [-3.31, 0.78, 36.87], [-0.47, 4.5, 36.38], [-3.14, 3.42, 36.26], [-6.69, 1.91, 36.17], [-5.45, 4.62, 35.48], [-8.92, 3.14, 35.35], [-1.2, 2.04, 35.25], [-8.79, 0.56, 34.69], [-4.33, 2.12, 34.3], [-2.47, 4.75, 34.13], [-6.54, 0.9, 33.58], [-7.24, 3.42, 33.37], [-10.11, 3.28, 33.12], [-0.38, 0.69, 32.97], [-4.58, 4.55, 32.85], [-2.34, 2.28, 32.39]], "relaxed_positions_A": [[-2.59, 2.59, 7.02], [-0.01, 0.0, 7.27], [-7.77, 2.6, 7.02], [-5.2, 0.0, 7.27], [-0.0, 2.59, 9.61], [-2.59, 5.18, 9.61], [-2.59, 2.59, 9.52], [-5.18, 2.59, 9.62], [-7.77, 0.0, 9.61], [-7.78, 2.59, 9.52], [-2.59, 2.59, 12.17], [0.0, 0.0, 12.17], [-7.78, 2.59, 12.17], [-5.19, 0.0, 12.17], [0.0, 2.59, 14.76], [-2.59, 0.0, 14.76], [-2.59, 2.59, 14.76], [-5.19, 2.59, 14.76], [-7.78, 0.0, 14.76], [-7.78, 2.59, 14.76], [-2.59, 2.59, 17.35], [0.0, 0.0, 17.35], [-7.78, 2.59, 17.35], [-5.19, 0.0, 17.35], [0.0, 2.59, 19.94], [-2.59, 0.0, 19.94], [-2.59, 2.59, 19.94], [-5.19, 2.59, 19.94], [-7.78, 0.0, 19.94], [-7.78, 2.59, 19.94], [-2.59, 2.59, 22.54], [0.0, 0.0, 22.54], [-7.78, 2.59, 22.54], [-5.19, 0.0, 22.54], [0.0, 2.59, 25.13], [-2.59, 0.0, 25.13], [-2.59, 2.59, 25.13], [-5.19, 2.59, 25.13], [-7.78, 0.0, 25.13], [-7.78, 2.59, 25.13], [-2.78, 2.51, 27.62], [-10.23, 0.1, 27.81], [-7.68, 2.66, 27.56], [-5.26, 5.11, 27.97], [-10.38, 2.71, 29.89], [-2.41, 5.07, 30.05], [-2.62, 2.49, 30.56], [-5.26, 2.28, 30.36], [-8.21, 0.45, 30.9], [-8.49, 3.2, 31.82], [-3.4, 0.79, 46.78], [-0.75, 4.63, 46.05], [-3.27, 3.39, 46.55], [-6.25, 2.05, 46.08], [-5.39, 4.67, 45.5], [-8.86, 3.19, 45.72], [-1.29, 2.03, 45.33], [-8.69, 0.63, 44.98], [-4.3, 2.09, 44.33], [-2.55, 4.65, 44.22], [-6.51, 0.83, 43.65], [-7.14, 3.38, 43.64], [-10.1, 3.28, 43.32], [-0.37, 0.69, 43.28], [-4.48, 4.7, 42.56], [-2.5, 2.07, 42.43], [-8.5, 0.56, 41.99], [-5.65, 2.02, 41.49], [-8.33, 3.11, 41.35], [-1.47, 4.61, 41.27], [-0.21, 1.88, 40.53], [-3.72, 3.38, 40.45], [-6.4, 4.47, 40.31], [-3.57, 0.75, 39.84], [-9.51, 4.38, 39.34], [-7.62, 1.78, 39.22], [-1.3, 0.52, 38.63], [-1.93, 3.14, 38.54], [-4.94, 3.13, 38.19], [-5.57, 0.51, 38.1], [-9.62, 1.8, 37.51], [-7.74, 4.39, 37.4], [-3.3, 0.78, 36.89], [-0.44, 4.49, 36.41], [-3.12, 3.41, 36.3], [-6.69, 1.86, 36.21], [-5.43, 4.59, 35.51], [-8.89, 3.1, 35.37], [-1.19, 2.03, 35.28], [-8.78, 0.53, 34.75], [-4.35, 2.09, 34.35], [-2.5, 4.75, 34.16], [-6.53, 0.85, 33.6], [-7.21, 3.39, 33.38], [-10.08, 3.26, 33.15], [-0.4, 0.69, 33.02], [-4.59, 4.54, 32.81], [-2.36, 2.33, 32.45]], "largest_force_eV_per_A": 0.057}, "notes_on_the_results": {"warnings": ["The Fermi level has reached r²SCAN's own conduction band, whose carriers hold it back, so the barriers are less sure. The edges are read just behind the relaxed atoms.", "A negative barrier's size isn't reliable, since the edges were corrected after the charge had settled, and the k-mesh misses the band's extremum. It means that there is little or no barrier, and that the other is about the gap.", "The joined cell has rearranged, moving an atom of O in K₃AuO by 1.8 Å, and another search could end elsewhere.", "The crystals have begun to react or mix, and the values include that. These atoms have lost at least half of their shortest bonds to their own crystal, and are bonded to the other: 1 K of K₃AuO (from O to Nb).", "Another arrangement ties with the reported one, so its values could have come first.", "A pair of endings that didn't go on to DFT is about as low in the potential, and the standard errors don't allow for it.", "The comparison with measurements was made on an earlier build than this pair's runs, and wasn't repeated on theirs."]}, "run_times": ["structure search with the learned potential PET-MAD and D3 (98 atoms): 257 s on 16 vCPUs (AMD EPYC).", "r²SCAN+rVV10 potentials and edges of a bulk crystal in our DFT code (5 atoms): 5 s on 16 vCPUs (AMD EPYC).", "HSE06 band edges of a bulk crystal in our DFT code (5 atoms): 5 s on 16 vCPUs (AMD EPYC).", "r²SCAN+rVV10 relaxation of a slab in our DFT code, 7 runs (48 to 98 atoms): 48 to 938 s each on 16 vCPUs (AMD EPYC, Intel Xeon).", "r²SCAN+rVV10 single point of a slab in our DFT code, 7 runs (48 to 98 atoms): 45 to 346 s each on 16 vCPUs (AMD EPYC).", "structure search with the learned potential PET-MAD and D3 (98 atoms): 448 s on 16 vCPUs (AMD EPYC).", "r²SCAN+rVV10 single point of a slab in our DFT code, 3 runs (98 atoms): 156 to 328 s each on 32 vCPUs (Intel Xeon).", "r²SCAN+rVV10 single point of a slab in our DFT code, 2 runs (50 atoms): 117 to 128 s each on 16 vCPUs (Intel Xeon).", "r²SCAN+rVV10 single point of a slab in our DFT code, 2 runs (48 atoms): 136 to 173 s each on 8 vCPUs (Intel Xeon).", "potentials and band edges of a bulk crystal in our DFT code, in r²SCAN+rVV10 (5 atoms): 4 s on 16 vCPUs (AMD EPYC).", "r²SCAN+rVV10 relaxation of a slab in our DFT code, 3 runs (50 to 98 atoms): 68 to 626 s each on 16 vCPUs (Intel Xeon).", "r²SCAN+rVV10 relaxation of a slab in our DFT code (48 atoms): 183 s on 8 vCPUs (Intel Xeon).", "energies of bare slabs, with their faces cut and relaxed, in the learned potential PET-MAD with D3, 2 runs (50 atoms): 23 to 29 s each on 4 vCPUs (Intel Xeon).", "HSE06 band edges of K₃AuO, at listed points and over the zone, in our DFT code (5 atoms): 10 s on 16 vCPUs (AMD EPYC)."]}